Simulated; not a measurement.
{"formula": "KCmCl4", "space_group": "P-1", "property": "magnetic ground state among collinear orders", "method": {"name": "r²SCAN+rVV10", "program": "dft", "known_error": "On compounds of Ce, Yb and the actinides in our tests, it told rightly whether a magnet has a net moment or is an antiferromagnet in 29 of 41, and gave moments to 30 of 43 that have no magnetic order."}, "notes": ["The moments are spins alone, and a site's is that within a sphere whose radius is about 0.4 of its atom's shortest bond.", "The values with spin–orbit coupling rest on a further run, with no atom moved and the spins started along c. All the others leave it out.", "Nearly all the compounds of Cm from which the hull is built are copies of like elements' compounds, so a missing competing phase is likelier than usual.", "The gap of a halide in r²SCAN+rVV10 is typically 25 to 35% too narrow, by our tests.", "With spin–orbit coupling a gap in r²SCAN+rVV10 is usually too narrow, so it needn't be nearer the real one than the gap without."], "caution": "Some of these results are doubtful; see the notes after them.", "values": {"magnetic_order": "antiferromagnetic", "kind_of_order_is_decided_in_this_method": true, "net_moment_μB_per_formula_unit": 0.0, "site_moments_μB": {"Cm": [6.66, -6.66]}, "with_spin_orbit": {"sizes_of_spin_moments_μB": {"Cm": 6.49}}, "without_it_on_the_same_k_points": {"sizes_of_spin_moments_μB": {"Cm": 6.66}}, "list_of_orders": [{"order": "spins opposed in all of the Cm–Cm pairs at 4.27 Å, all at 4.45 Å, none at 4.56 Å and all at 7.60 Å", "energy_meV_per_magnetic_atom": -3.2}, {"order": "spins opposed in all of the Cm–Cm pairs at 4.27 Å, all at 4.45 Å, none at 4.56 Å and none at 7.60 Å", "energy_meV_per_magnetic_atom": -3.2}, {"order": "the ground state's order (spins opposed in all of the Cm–Cm pairs at 4.27 Å, all at 4.45 Å, all at 4.56 Å and none at 7.60 Å)", "energy_meV_per_magnetic_atom": -3.0}, {"order": "spins opposed in all of the Cm–Cm pairs at 4.27 Å, all at 4.45 Å, all at 4.56 Å and all at 7.60 Å", "energy_meV_per_magnetic_atom": -3.0}, {"order": "parallel spins", "energy_meV_per_magnetic_atom": 0}]}, "structure": {"cell": {"a": 6.536, "b": 6.811, "c": 7.601, "alpha": 89.51, "beta": 91, "gamma": 80.83}, "sites": [["K", "2i", 0.2221, 0.2095, 0.0416], ["Cm", "2i", 0.2052, 0.7054, 0.4431], ["Cl", "2i", 0.0758, 0.4968, 0.7277], ["Cl", "2i", 0.0984, 0.9919, 0.6998], ["Cl", "2i", 0.3555, 0.7531, 0.1249], ["Cl", "2i", 0.4144, 0.2995, 0.4047]], "relaxed_in": "r²SCAN+rVV10", "starting_structure": "a guess, made by putting other elements into another crystal's structure, with its cell estimated from like compounds, by learned potentials and a fit to DFT's volumes"}, "ground_state": {"method": "r²SCAN+rVV10", "program": "dft", "energy_above_hull_meV_per_atom": 28}, "notes_on_the_results": {"notes": ["By their coarse meshes of k-points, the list's energies can be several meV off.", "Spins are opposed in all of the Cm–Cm pairs at 4.27 Å and in all at 4.45 Å. The spins form alternating (010) layers, 2.8 to 4.0 Å apart.", "This is the lowest state found from 16 collinear starts. The list's distances and energies, per Cm, are from rougher runs with fewer k-points, on the structure relaxed from parallel spins. With the full k-points, and relaxed only where that promised a gain, this state lies 3.0 meV per Cm below parallel spins. Relaxing this order promised next to no gain, so its structure is the one to which the parallel start relaxed. The order that is lowest in the list has no final run to set against this one, so the pattern of the opposed spins is in doubt. The list leaves out further states, from −2.4 up."]}}